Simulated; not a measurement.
{"material": "I-42d AgGaTe₂(103) on P6₃/mmc MoSe₂(0001)", "family": "junctions of semiconductors and insulators", "design": {"substrate": "MoSe2", "film": "AgGaTe2", "fit": 1}, "method": "One abrupt interface between two stoichiometric slabs in vacuum, at 0 K, with the film strained to the substrate. Indices are on the axes of each space group's standard setting. Each crystal was relaxed beforehand in r²SCAN+rVV10 in VASP. The learned potential PET-MAD ranked its faces and endings, and with D3 chose the arrangement, and but for magnetic metals and some other magnets set the film's thinning and inner displacements and each slab's far face, which DFT holds as they are. r²SCAN+rVV10 in our DFT code (PAW, 480 eV, dipole correction) relaxed up to 6 Å on each side of the interface, and the same atoms of each slab alone, for up to three pairs of endings. The values are those of the pair with the highest work of separation less the cost of its two cuts, which is the potential's less what the bare slabs gain in DFT. Band edges are those of the unstrained bulk crystals in HSE06, plus any spin–orbit shift from r²SCAN in VASP, lined up by the atoms' potentials in each slab's middle, and followed to the interface along any field there.", "check_against_measurements": {"summary": "The valence offsets were compared with published measurements on 103 pairs, whatever face was measured, and the conduction offsets on 40, many of them derived from measured gaps. They were 0.91 and 0.93 eV off (root mean square). Half of the valence offsets were within 0.38 eV, but 19 missed by over 1 eV, and the worst by 3.9 eV. Sorted afterwards, those with a face that is said to be made neutral by a partly filled plane, or with a warning of a field, did no better than predicting no change, and those with a gap of over 6 eV were about 1.2 eV off. The work and the dipole are unchecked. About a fifth of the library was added after this comparison: most of its magnets, ordered alloys and semimetals, every crystal of over 24 atoms, and those with Pr, Nd or a noble gas.", "properties": {"valence offset": {"bar": "missed, with a mean error in a change of 0.92 eV, against a bar of 0.35 and 1.76 for predicting no change", "least_change_taken_as_resolved": "0.95 eV"}, "conduction offset": {"bar": "missed, with a mean error in a change of 0.70 eV, against a bar of 0.35 and 1.42 for predicting no change", "least_change_taken_as_resolved": "0.95 eV"}}}, "known_limit": "Our DFT code often warns that a k-mesh, which is shifted off Γ, lacks the crystal's symmetry. For 107 bulk crystals with that warning, the HSE06 gaps were within 0.1 eV of VASP's. Its effect on the slabs is untested.", "warnings": ["Nothing tests how far the two crystals would react in time, or whether this interface could be grown. Other faces, endings or oxygen contents can give very different values."], "caution": "Some of these results are doubtful; see the notes after them.", "substrate": {"formula": "MoSe2", "space_group": "P6_3/mmc", "lattice_lengths_A": [3.31, 3.31, 13.126], "face": "(0001)", "cells_in_the_ending": 1, "outer_planes_before_relaxing": "Se, Mo at 1.7 Å", "on_the_relaxed_bare_face": "each element's outermost atom lies at a depth of 0.0 Å for Se and 1.7 Å for Mo", "hse06_gap_eV": 1.4, "r2scan_rvv10_gap_without_spin_orbit_coupling_eV": 1.0, "spin_orbit_coupling_included": true, "bare_ionisation_energy_eV": 5.4, "bare_electron_affinity_eV": 4.0}, "film": {"formula": "AgGaTe2", "space_group": "I-42d", "lattice_lengths_A": [6.32, 6.32, 12.068], "face": "(103)", "cells_in_the_ending": 1, "outer_planes_before_relaxing": "Ag, Te at 0.4 Å, Ag at 0.8 Å, Te at 1.2 Å", "on_the_relaxed_bare_face": "each element's outermost atom lies at a depth of 0.0 Å for Te, 1.0 Å for Ag and 1.9 Å for Ga", "note": "The lattice lengths are the unstrained crystal's, and the bare levels the strained film's.", "hse06_gap_eV": 1.06, "r2scan_rvv10_gap_without_spin_orbit_coupling_eV": 0.77, "spin_orbit_coupling_included": true, "bare_ionisation_energy_eV": 5.34, "bare_electron_affinity_eV": 4.28}, "fit": "1 cell of AgGaTe₂(103) on 8 of MoSe₂(0001), with [010] along [11-20], in 75.9 Å² and 152 atoms; the film is strained by +4.8% and +2.0% in the plane and −3.5% along its normal", "values": {"valence_offset_eV": 0.29, "conduction_offset_eV": -0.05, "work_of_separation_J_per_m2": 0.23, "shortest_distance_across_A": 2.87, "interface_dipole_eV": 0.24, "alignment": "between types I and II, as the two conduction edges are nearly level"}, "standard_errors": {}, "definitions": {"valence_offset_eV": "The film's valence edge less the substrate's.", "conduction_offset_eV": "The film's conduction edge less the substrate's.", "work_of_separation_J_per_m2": "The energy to part the interface into two relaxed slabs, with the film still strained.", "shortest_distance_across_A": "The shortest distance between an atom of the substrate and one of the film.", "interface_dipole_eV": "How far joining raises the film's levels against the substrate's, from where a common vacuum level puts them."}, "search": ["the learned potential PET-MAD, with D3's dispersion, relaxed 32 placings of 2 pairs of endings, and has a work of separation of 0.24 J/m² for this one", "MoSe₂ ends, before relaxing and in one cell of its face, in Se, Mo at 1.7 Å", "AgGaTe₂ ends, before relaxing and in one cell of its face, in Ag, Te at 0.4 Å, Ag at 0.8 Å, Te at 1.2 Å"], "other_endings": ["in the same DFT with AgGaTe₂ ending in Te, Ga at 0.5 Å, Te at 0.9 Å, Ga at 1.3 Å, which ranks 0.05 J/m² behind: valence offset −0.36 eV, conduction offset −0.70 eV, dipole −0.11 eV and work of separation 0.18 J/m², with a bare ionisation energy of 5.64 eV for AgGaTe₂ and Te–Se nearest across (its joined cell's furthest atom, of Ga, moved 0.89 Å)"], "bonding": "shortest distance across 2.87 Å (Ag–Se, the film's atom first); contacts within 1.17 times their covalent radii and 0.7 Å of both atoms' shortest: Ag–Se 1.3 per nm² at 2.87 Å", "structure": {"cell_A": [[-6.62, 0.0, 0.0], [3.31, -11.466, 0.0], [0.0, 0.0, 64.0]], "symbols": "Se Mo Se Se Mo Se Se Mo Se Se Mo Se Se Mo Se Se Mo Se Se Mo Se Se Mo Se Se Mo Se Se Mo Se Se Mo Se Se Mo Se Se Mo Se Se Mo Se Se Mo Se Se Mo Se Se Mo Se Se Mo Se Se Mo Se Se Mo Se Se Mo Se Se Mo Se Se Mo Se Se Mo Se Se Mo Se Se Mo Se Se Mo Se Se Mo Se Se Mo Se Se Mo Se Se Mo Se Se Mo Se Te Ga Te Ga Te Ag Te Ag Te Ga Te Ga Te Ag Te Ag Te Ga Te Ga Te Ag Te Ag Te Ga Te Ga Te Ag Te Ag Te Ga Te Ga Te Ag Te Ag Te Ga Te Ga Te Ag Te Ag Te Ga Te Ga Te Ag Te Ag", "substrate_atoms": 96, "positions_from_the_learned_potential_A": [[0.0, -7.64, 7.78], [-1.65, -6.69, 9.43], [0.0, -7.65, 11.08], [-1.66, -6.69, 14.37], [-0.0, -7.64, 16.03], [-1.66, -6.69, 17.69], [-0.0, -7.64, 20.93], [-1.66, -6.69, 22.59], [-0.0, -7.64, 24.25], [-1.67, -6.74, 27.52], [-0.02, -7.68, 29.2], [-1.67, -6.71, 30.84], [-1.65, -4.78, 7.78], [-3.31, -3.82, 9.43], [-1.65, -4.78, 11.08], [-3.31, -3.82, 14.37], [-1.66, -4.78, 16.03], [-3.31, -3.82, 17.69], [-1.66, -4.78, 20.93], [-3.31, -3.82, 22.59], [-1.66, -4.78, 24.25], [-3.33, -3.84, 27.51], [-1.69, -4.83, 29.15], [-3.32, -3.87, 30.83], [-3.31, -1.91, 7.78], [-4.96, -0.96, 9.43], [-3.31, -1.91, 11.08], [-4.96, -0.96, 14.37], [-3.31, -1.91, 16.03], [-4.96, -0.96, 17.69], [-3.31, -1.91, 20.93], [-4.96, -0.96, 22.59], [-3.31, -1.91, 24.25], [-4.97, -0.98, 27.55], [-3.32, -1.95, 29.2], [-4.97, -0.99, 30.85], [-3.31, -7.64, 7.78], [1.66, -6.69, 9.43], [-3.31, -7.65, 11.08], [1.66, -6.69, 14.37], [-3.31, -7.64, 16.03], [1.66, -6.69, 17.69], [-3.31, -7.64, 20.93], [1.66, -6.69, 22.59], [-3.31, -7.64, 24.25], [1.64, -6.73, 27.53], [-3.32, -7.68, 29.19], [1.65, -6.7, 30.83], [-4.96, -4.78, 7.78], [0.0, -3.82, 9.43], [-4.96, -4.78, 11.08], [-0.0, -3.82, 14.37], [-4.96, -4.78, 16.03], [-0.0, -3.82, 17.69], [-4.96, -4.78, 20.93], [-0.0, -3.82, 22.59], [-4.96, -4.78, 24.25], [-0.02, -3.85, 27.52], [-4.97, -4.81, 29.16], [-0.04, -3.88, 30.78], [0.0, -1.91, 7.78], [-1.65, -0.96, 9.43], [0.0, -1.91, 11.08], [-1.66, -0.96, 14.37], [-0.0, -1.91, 16.03], [-1.66, -0.96, 17.69], [-0.0, -1.91, 20.93], [-1.66, -0.96, 22.59], [-0.0, -1.91, 24.25], [-1.67, -0.98, 27.55], [-0.01, -1.94, 29.19], [-1.66, -1.0, 30.87], [1.66, -10.51, 7.78], [0.0, -9.56, 9.43], [1.66, -10.51, 11.08], [-0.0, -9.56, 14.37], [1.66, -10.51, 16.03], [-0.0, -9.56, 17.69], [1.66, -10.51, 20.93], [-0.0, -9.56, 22.59], [1.66, -10.51, 24.25], [-0.01, -9.59, 27.56], [1.64, -10.54, 29.22], [-0.02, -9.58, 30.86], [-1.65, -10.51, 7.78], [-3.31, -9.56, 9.43], [-1.65, -10.51, 11.08], [-3.31, -9.56, 14.37], [-1.66, -10.51, 16.03], [-3.31, -9.56, 17.69], [-1.66, -10.51, 20.93], [-3.31, -9.56, 22.59], [-1.66, -10.51, 24.25], [-3.33, -9.6, 27.55], [-1.67, -10.54, 29.2], [-3.32, -9.58, 30.86], [0.96, -5.88, 56.22], [-0.38, -4.26, 54.95], [-6.03, -1.84, 55.22], [2.75, -11.36, 53.96], [-2.59, -9.14, 54.27], [-4.41, -6.97, 54.02], [-2.49, -4.73, 53.49], [-4.19, -2.53, 53.15], [-2.73, -0.18, 52.6], [-0.97, -9.46, 52.22], [0.55, -7.36, 51.79], [-0.98, -5.21, 51.38], [0.7, -3.17, 50.98], [-0.89, -0.89, 50.53], [-2.49, -10.16, 50.16], [-4.2, -7.96, 49.78], [-2.62, -5.68, 49.37], [-4.25, -3.6, 48.95], [-2.78, -1.42, 48.52], [-0.94, -10.7, 48.1], [0.68, -8.62, 47.67], [-0.89, -6.33, 47.26], [0.82, -4.14, 46.89], [-0.89, -1.94, 46.51], [-2.62, -11.12, 46.09], [2.37, -9.04, 45.68], [-2.78, -6.86, 45.25], [-4.25, -4.67, 44.82], [-2.63, -2.59, 44.4], [-4.2, -0.31, 43.98], [0.82, -9.58, 43.61], [-0.89, -7.38, 43.23], [0.69, -5.09, 42.82], [-0.94, -3.02, 42.4], [-6.09, -0.83, 41.97], [2.37, -10.11, 41.55], [-2.63, -8.03, 41.12], [-4.2, -5.75, 40.71], [-2.49, -3.55, 40.34], [-4.2, -1.35, 39.96], [0.69, -10.53, 39.54], [-0.94, -8.46, 39.13], [0.53, -6.27, 38.7], [-0.99, -4.13, 38.25], [-5.94, -2.07, 37.92], [2.46, -11.25, 37.43], [-2.51, -9.0, 37.02], [-4.41, -6.78, 36.47], [-2.63, -4.59, 36.24], [-4.32, -2.52, 35.89], [-2.74, -0.39, 35.41], [-0.47, -9.47, 35.47], [0.83, -7.74, 34.22], [-0.33, -5.32, 34.77], [-5.57, -3.17, 33.76], [-1.02, -1.46, 33.57]], "relaxed_positions_A": [[0.0, -7.64, 7.78], [-1.65, -6.69, 9.43], [0.0, -7.65, 11.08], [-1.66, -6.69, 14.37], [0.0, -7.64, 16.03], [-1.66, -6.69, 17.69], [0.0, -7.64, 20.93], [-1.66, -6.69, 22.59], [0.0, -7.64, 24.25], [-1.67, -6.74, 27.5], [-0.01, -7.67, 29.18], [-1.67, -6.71, 30.82], [-1.65, -4.78, 7.78], [-3.31, -3.82, 9.43], [-1.65, -4.78, 11.08], [-3.31, -3.82, 14.37], [-1.66, -4.78, 16.03], [-3.31, -3.82, 17.69], [-1.66, -4.78, 20.93], [-3.31, -3.82, 22.59], [-1.66, -4.78, 24.25], [-3.33, -3.84, 27.49], [-1.68, -4.82, 29.13], [-3.32, -3.87, 30.82], [-3.31, -1.91, 7.78], [-4.96, -0.96, 9.43], [-3.31, -1.91, 11.08], [-4.96, -0.96, 14.37], [-3.31, -1.91, 16.03], [-4.96, -0.96, 17.69], [-3.31, -1.91, 20.93], [-4.96, -0.96, 22.59], [-3.31, -1.91, 24.25], [-4.97, -0.98, 27.52], [-3.33, -1.95, 29.18], [-4.98, -0.98, 30.83], [-3.31, -7.64, 7.78], [1.66, -6.69, 9.43], [-3.31, -7.65, 11.08], [1.66, -6.69, 14.37], [-3.31, -7.64, 16.03], [1.66, -6.69, 17.69], [-3.31, -7.64, 20.93], [1.66, -6.69, 22.59], [-3.31, -7.64, 24.25], [1.64, -6.73, 27.51], [-3.32, -7.68, 29.17], [1.65, -6.7, 30.82], [-4.96, -4.78, 7.78], [0.0, -3.82, 9.43], [-4.96, -4.78, 11.08], [0.0, -3.82, 14.37], [-4.96, -4.78, 16.03], [0.0, -3.82, 17.69], [-4.96, -4.78, 20.93], [0.0, -3.82, 22.59], [-4.96, -4.78, 24.25], [-0.01, -3.85, 27.49], [-4.98, -4.8, 29.15], [-0.04, -3.88, 30.78], [0.0, -1.91, 7.78], [-1.65, -0.96, 9.43], [0.0, -1.91, 11.08], [-1.66, -0.96, 14.37], [0.0, -1.91, 16.03], [-1.66, -0.96, 17.69], [0.0, -1.91, 20.93], [-1.66, -0.96, 22.59], [0.0, -1.91, 24.25], [-1.67, -0.98, 27.54], [-0.0, -1.95, 29.17], [-1.66, -1.0, 30.84], [1.66, -10.51, 7.78], [0.0, -9.56, 9.43], [1.66, -10.51, 11.08], [0.0, -9.56, 14.37], [1.66, -10.51, 16.03], [0.0, -9.56, 17.69], [1.66, -10.51, 20.93], [0.0, -9.56, 22.59], [1.66, -10.51, 24.25], [-0.01, -9.59, 27.52], [1.64, -10.53, 29.19], [-0.02, -9.58, 30.84], [-1.65, -10.51, 7.78], [-3.31, -9.56, 9.43], [-1.65, -10.51, 11.08], [-3.31, -9.56, 14.37], [-1.66, -10.51, 16.03], [-3.31, -9.56, 17.69], [-1.66, -10.51, 20.93], [-3.31, -9.56, 22.59], [-1.66, -10.51, 24.25], [-3.33, -9.59, 27.52], [-1.67, -10.54, 29.17], [-3.32, -9.58, 30.85], [0.97, -5.86, 56.23], [-0.38, -4.24, 54.95], [-6.03, -1.82, 55.22], [2.75, -11.34, 53.97], [-2.59, -9.12, 54.27], [-4.4, -6.95, 54.02], [-2.48, -4.71, 53.49], [-4.18, -2.51, 53.15], [-2.72, -0.16, 52.61], [-0.96, -9.44, 52.23], [0.56, -7.34, 51.79], [-0.98, -5.19, 51.38], [0.71, -3.14, 50.98], [-0.89, -0.87, 50.54], [-2.49, -10.14, 50.17], [-4.2, -7.94, 49.79], [-2.62, -5.66, 49.38], [-4.25, -3.58, 48.96], [-2.78, -1.4, 48.53], [-0.94, -10.68, 48.1], [0.68, -8.6, 47.68], [-0.89, -6.31, 47.26], [0.82, -4.12, 46.89], [-0.89, -1.92, 46.51], [-2.62, -11.1, 46.1], [2.37, -9.02, 45.68], [-2.78, -6.84, 45.25], [-4.25, -4.65, 44.83], [-2.63, -2.57, 44.41], [-4.2, -0.29, 43.99], [0.82, -9.56, 43.62], [-0.89, -7.36, 43.24], [0.69, -5.07, 42.82], [-0.94, -3.0, 42.41], [-6.09, -0.81, 41.98], [2.37, -10.09, 41.55], [-2.63, -8.01, 41.13], [-4.2, -5.73, 40.71], [-2.49, -3.53, 40.34], [-4.2, -1.33, 39.96], [0.69, -10.51, 39.55], [-0.94, -8.44, 39.13], [0.53, -6.25, 38.7], [-1.0, -4.12, 38.25], [-5.95, -2.06, 37.92], [2.45, -11.24, 37.43], [-2.5, -9.0, 37.03], [-4.45, -6.77, 36.47], [-2.63, -4.6, 36.23], [-4.33, -2.53, 35.9], [-2.76, -0.39, 35.41], [-0.46, -9.46, 35.48], [0.83, -7.74, 34.22], [-0.3, -5.31, 34.78], [-5.55, -3.15, 33.75], [-1.02, -1.47, 33.6]], "largest_force_eV_per_A": 0.063}, "notes_on_the_results": {"warnings": ["Alone, the slab of AgGaTe₂ has rearranged, moving an atom of Ag by 1.3 Å. Its bare levels are that slab's, and the work is measured against it."]}, "run_times": ["structure search with the learned potential PET-MAD and D3 (152 atoms): 187 s on 16 vCPUs (AMD EPYC).", "r²SCAN+rVV10 potentials and edges of a bulk crystal in our DFT code, 2 runs (6 to 8 atoms): 5 to 8 s each on 16 vCPUs (AMD EPYC).", "HSE06 band edges of a bulk crystal in our DFT code, 2 runs (6 to 8 atoms): 9 to 13 s each on 16 vCPUs (AMD EPYC).", "r²SCAN+rVV10 relaxation of a slab in our DFT code, 5 runs (56 to 152 atoms): 80 to 551 s each on 16 vCPUs (AMD EPYC, Intel Xeon).", "r²SCAN+rVV10 single point of a slab in our DFT code, 5 runs (56 to 152 atoms): 38 to 356 s each on 16 vCPUs (AMD EPYC, Intel Xeon)."]}